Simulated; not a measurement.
{"formula": "BaCmSi4N7", "space_group": "P6_3mc", "property": "magnetic ground state among collinear orders", "method": {"name": "r²SCAN", "program": "dft", "known_error": "On compounds of Ce, Yb and the actinides in our tests, it told rightly whether a magnet has a net moment or is an antiferromagnet in 29 of 41, and gave moments to 30 of 43 that have no magnetic order."}, "notes": ["The moments are spins alone, and a site's is that within a sphere whose radius is about 0.4 of its atom's shortest bond.", "The values with spin–orbit coupling rest on a further run, with no atom moved and the spins started along c. All the others leave it out.", "Nearly all the compounds of Cm from which the hull is built are copies of like elements' compounds, so a missing competing phase is likelier than usual.", "The gap in r²SCAN is typically 20 to 30% too narrow, by our tests.", "With spin–orbit coupling a gap in r²SCAN is usually too narrow, so it needn't be nearer the real one than the gap without."], "caution": "Some of these results are doubtful; see the notes after them.", "structure": {"cell": {"a": 6.121, "c": 9.967}, "sites": [["Ba", "2b", "1/3", "2/3", 0], ["Cm", "2b", "1/3", "2/3", 0.3729], ["Si", "2a", 0, 0, 0.4523], ["Si", "6c", 0.1745, 0.8255, 0.6824], ["N", "2a", 0, 0, 0.2621], ["N", "6c", 0.1502, 0.8498, 0.5129], ["N", "6c", 0.4854, 0.5146, 0.7323]], "relaxed_in": "r²SCAN", "starting_structure": "a guess, made by putting other elements into another crystal's structure, with its cell estimated from like compounds, by learned potentials and a fit to DFT's volumes"}, "values": {"magnetic_order": "antiferromagnetic", "kind_of_order_is_decided_in_this_method": true, "net_moment_μB_per_formula_unit": 0.0, "site_moments_μB": {"Cm": [6.37, -6.37]}, "with_spin_orbit": {"sizes_of_spin_moments_μB": {"Cm": 6.19}}, "without_it_on_the_same_k_points": {"sizes_of_spin_moments_μB": {"Cm": 6.37}}, "list_of_orders": [{"order": "the ground state's order (spins opposed in 2/3 of the Cm–Cm pairs at 6.12 Å)", "energy_meV_per_magnetic_atom": -2.1}, {"order": "spins opposed in 7/12 of the Cm–Cm pairs at 6.12 Å", "energy_meV_per_magnetic_atom": -2.0}, {"order": "spins opposed in half of the Cm–Cm pairs at 6.12 Å", "energy_meV_per_magnetic_atom": -1.8}, {"order": "spins opposed in 1/4 of the Cm–Cm pairs at 6.12 Å", "energy_meV_per_magnetic_atom": -0.6}, {"order": "parallel spins", "energy_meV_per_magnetic_atom": 0}]}, "ground_state": {"method": "r²SCAN", "program": "dft", "energy_above_hull_meV_per_atom": 36}, "notes_on_the_results": {"notes": ["By their coarse meshes of k-points, the list's energies can be several meV off.", "Spins are opposed in 2/3 of the Cm–Cm pairs at 6.12 Å and in none at 8.65 Å. The spins form alternating (110) layers, 3.1 Å apart. With its spins parallel, the net moment is 7.00 μB per formula unit, which counts the spin outside the spheres too.", "This is the lowest state found from six collinear starts. The list's distances and energies, per Cm, are from rougher runs with fewer k-points, on the structure relaxed from parallel spins. With the full k-points, and relaxed only where that promised a gain, this state lies 2.1 meV per Cm below parallel spins. Relaxing this order promised next to no gain, so its structure is the one to which the parallel start relaxed.", "The ground state's band edges weren't searched for again with spin–orbit coupling, so its gap with that may be too wide."]}}